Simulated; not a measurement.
{"series": "Diffusion of Mo in place of Cu, with one Cu vacancy, along grain boundaries of CuAl2 (θ phase)", "what_changes": "the boundary", "about": "These values are gathered from the members' own records, and the series may have further members that aren't given here. A pair of members is compared in the methods that have both. The methods disagree on it if two put it in opposite orders, each by more than any stated margin, and it's otherwise too close to tell if one is within that margin. Signs are counted likewise. A percentage is null where the mean size is within the margin. Agreement between methods doesn't show that they're right.", "quantities": [{"quantity": "migration barrier in the easiest direction, in eV", "methods_and_checks": ["r²SCAN forms and saddles in the DFT code, from a learned potential's search, with the other methods as single points on those structures, scaled to their own lattices. They're at 0 K, with one defect in a small periodic cell. Each migration barrier counts from the lowest state in its own cell, so a boundary that binds the mover can have a higher one than the crystal and still carry more. A migration barrier leaves out the cost of forming the defect. Antisites weren't sought beside a guest, while one of the host's own defects stands for any small group that was found with that atom less or more. Too few measurements could be compared to pass or fail our migration barriers in conducting compounds. The mean error of r²SCAN was 1.56 eV for 3 loosely measured activation energies of guests in films of TiN (205% of their size, with all of ours too high). Such measurements disagree widely, and a film may have open gaps between its grains."], "members": [{"member": "(112)[1-10] symmetric tilt boundary", "note": "In the perfect crystal its lowest form is Al on Cu and an empty site of Al, which in r²SCAN is 0.44 eV under the lowest listed one with no antisite. For Mo in place of Cu, with one Cu vacancy, at the boundary: its route along [11-1] passes a form with an atom on another element's site, and such routes weren't sought systematically. At the boundary a lone Cu vacancy's lowest route passes through antisites in r²SCAN. Those weren't sought systematically beside the guest, so the guest's barrier may be too high, and its values don't compare with that vacancy's.", "r²SCAN": 2.52, "PBEsol": 2.64, "RPBE": 2.32}, {"member": "Σ5 (310)[001] symmetric tilt boundary", "note": "At the boundary its lowest form is Mo on Al and an empty site of Cu, which in r²SCAN is 1.06 eV under the lowest listed one with no antisite. In the perfect crystal its lowest form is Al on Cu and an empty site of Al, which in r²SCAN is 0.44 eV under the lowest listed one with no antisite. For Mo in place of Cu, with one Cu vacancy, at the boundary: its lowest form has an atom on another element's site, and might come apart. Such forms weren't sought systematically, so other cells may have one that was missed. In r²SCAN, at the relaxations' settings, it lies 0.80 eV under the lowest relaxed form with none, from which its barriers would be that much lower. The relaxed hops of its routes don't pass that form, so its barriers assume equilibrium between the forms, and leaving it may take more. For Mo in place of Cu, with one Cu vacancy, at the boundary: its route along [001] passes a form with an atom on another element's site, and such routes weren't sought systematically. At the boundary a lone Cu vacancy's lowest route passes through antisites in r²SCAN. Those weren't sought systematically beside the guest, so the guest's barrier may be too high, and its values don't compare with that vacancy's.", "r²SCAN": 2.04, "PBEsol": 1.98, "RPBE": 1.63}, {"member": "(211) twin boundary", "note": "At the boundary its lowest form is Al on Cu and an empty site of Cu, which in r²SCAN is 0.00 eV under the lowest listed one with no antisite. In the perfect crystal its lowest form is Al on Cu and an empty site of Al, which in r²SCAN is 0.44 eV under the lowest listed one with no antisite. For Mo in place of Cu, with one Cu vacancy, at the boundary: its lowest form has an atom on another element's site, and might come apart. Such forms weren't sought systematically, so other cells may have one that was missed. For Mo in place of Cu, with one Cu vacancy, at the boundary: its route along [01-1] passes a form with an atom on another element's site, and such routes weren't sought systematically. At the boundary a lone Cu vacancy's lowest route passes through antisites in r²SCAN. Those weren't sought systematically beside the guest, so the guest's barrier may be too high, and its values don't compare with that vacancy's.", "r²SCAN": 1.63, "PBEsol": 1.68, "RPBE": 1.42}], "agreement": {"margin": 0.05, "all methods": {"on_each_member's_sign": {"agree": 3, "disagree": 0}, "on_each_pair's_order": {"agree": 3, "disagree": 0}}, "PBEsol against r²SCAN": {"on_each_member's_sign": {"agree": 3, "disagree": 0}, "on_each_pair's_order": {"agree": 3, "disagree": 0}, "mean_difference": 0.0367, "mean_absolute_difference_as_percent_of_the_mean_size": 3.7, "mean_absolute_difference_in_changes_between_members_as_percent_of_their_mean_size": 20.2}, "RPBE against r²SCAN": {"on_each_member's_sign": {"agree": 3, "disagree": 0}, "on_each_pair's_order": {"agree": 3, "disagree": 0}, "mean_difference": -0.273, "mean_absolute_difference_as_percent_of_the_mean_size": 13.2, "mean_absolute_difference_in_changes_between_members_as_percent_of_their_mean_size": 23.6}}}, {"quantity": "segregation energy of the lowest state, in eV (negative where it's bound)"}, {"quantity": "migration barrier in the easiest direction less the perfect crystal's, in eV", "methods_and_checks": ["r²SCAN forms and saddles in the DFT code, from a learned potential's search, with the other methods as single points on those structures, scaled to their own lattices. They're at 0 K, with one defect in a small periodic cell. Each migration barrier counts from the lowest state in its own cell, so a boundary that binds the mover can have a higher one than the crystal and still carry more. A migration barrier leaves out the cost of forming the defect. Antisites weren't sought beside a guest, while one of the host's own defects stands for any small group that was found with that atom less or more. Too few measurements could be compared to pass or fail our migration barriers in conducting compounds. The mean error of r²SCAN was 1.56 eV for 3 loosely measured activation energies of guests in films of TiN (205% of their size, with all of ours too high). Such measurements disagree widely, and a film may have open gaps between its grains."], "members": [{"member": "(112)[1-10] symmetric tilt boundary", "note": "In the perfect crystal its lowest form is Al on Cu and an empty site of Al, which in r²SCAN is 0.44 eV under the lowest listed one with no antisite. For Mo in place of Cu, with one Cu vacancy, at the boundary: its route along [11-1] passes a form with an atom on another element's site, and such routes weren't sought systematically. For Mo in place of Cu, with one Cu vacancy, in the perfect crystal: its lowest form has an atom on another element's site, and might come apart. Such forms weren't sought systematically, so other cells may have one that was missed. In r²SCAN, at the relaxations' settings, it lies 0.31 eV under the lowest relaxed form with none, from which its barriers would be that much lower. For Mo in place of Cu, with one Cu vacancy, in the perfect crystal: its route in any direction passes a form with an atom on another element's site, and such routes weren't sought systematically. At the boundary a lone Cu vacancy's lowest route passes through antisites in r²SCAN. Those weren't sought systematically beside the guest, so the guest's barrier may be too high, and its values don't compare with that vacancy's.", "r²SCAN": 1.47, "PBEsol": 1.72, "RPBE": 1.46}, {"member": "Σ5 (310)[001] symmetric tilt boundary", "note": "At the boundary its lowest form is Mo on Al and an empty site of Cu, which in r²SCAN is 1.06 eV under the lowest listed one with no antisite. In the perfect crystal its lowest form is Al on Cu and an empty site of Al, which in r²SCAN is 0.44 eV under the lowest listed one with no antisite. For Mo in place of Cu, with one Cu vacancy, at the boundary: its lowest form has an atom on another element's site, and might come apart. Such forms weren't sought systematically, so other cells may have one that was missed. In r²SCAN, at the relaxations' settings, it lies 0.80 eV under the lowest relaxed form with none, from which its barriers would be that much lower. The relaxed hops of its routes don't pass that form, so its barriers assume equilibrium between the forms, and leaving it may take more. For Mo in place of Cu, with one Cu vacancy, at the boundary: its route along [001] passes a form with an atom on another element's site, and such routes weren't sought systematically. For Mo in place of Cu, with one Cu vacancy, in the perfect crystal: its lowest form has an atom on another element's site, and might come apart. Such forms weren't sought systematically, so other cells may have one that was missed. In r²SCAN, at the relaxations' settings, it lies 0.31 eV under the lowest relaxed form with none, from which its barriers would be that much lower. For Mo in place of Cu, with one Cu vacancy, in the perfect crystal: its route in any direction passes a form with an atom on another element's site, and such routes weren't sought systematically. At the boundary a lone Cu vacancy's lowest route passes through antisites in r²SCAN. Those weren't sought systematically beside the guest, so the guest's barrier may be too high, and its values don't compare with that vacancy's.", "r²SCAN": 0.99, "PBEsol": 1.06, "RPBE": 0.78}, {"member": "(211) twin boundary", "note": "At the boundary its lowest form is Al on Cu and an empty site of Cu, which in r²SCAN is 0.00 eV under the lowest listed one with no antisite. In the perfect crystal its lowest form is Al on Cu and an empty site of Al, which in r²SCAN is 0.44 eV under the lowest listed one with no antisite. For Mo in place of Cu, with one Cu vacancy, at the boundary: its lowest form has an atom on another element's site, and might come apart. Such forms weren't sought systematically, so other cells may have one that was missed. For Mo in place of Cu, with one Cu vacancy, at the boundary: its route along [01-1] passes a form with an atom on another element's site, and such routes weren't sought systematically. For Mo in place of Cu, with one Cu vacancy, in the perfect crystal: its lowest form has an atom on another element's site, and might come apart. Such forms weren't sought systematically, so other cells may have one that was missed. In r²SCAN, at the relaxations' settings, it lies 0.31 eV under the lowest relaxed form with none, from which its barriers would be that much lower. For Mo in place of Cu, with one Cu vacancy, in the perfect crystal: its route in any direction passes a form with an atom on another element's site, and such routes weren't sought systematically. At the boundary a lone Cu vacancy's lowest route passes through antisites in r²SCAN. Those weren't sought systematically beside the guest, so the guest's barrier may be too high, and its values don't compare with that vacancy's.", "r²SCAN": 0.58, "PBEsol": 0.76, "RPBE": 0.56}], "agreement": {"margin": 0.05, "all methods": {"on_each_member's_sign": {"agree": 3, "disagree": 0}, "on_each_pair's_order": {"agree": 3, "disagree": 0}}, "PBEsol against r²SCAN": {"on_each_member's_sign": {"agree": 3, "disagree": 0}, "on_each_pair's_order": {"agree": 3, "disagree": 0}, "mean_difference": 0.167, "mean_absolute_difference_as_percent_of_the_mean_size": 16.4, "mean_absolute_difference_in_changes_between_members_as_percent_of_their_mean_size": 20.2}, "RPBE against r²SCAN": {"on_each_member's_sign": {"agree": 3, "disagree": 0}, "on_each_pair's_order": {"agree": 3, "disagree": 0}, "mean_difference": -0.08, "mean_absolute_difference_as_percent_of_the_mean_size": 7.9, "mean_absolute_difference_in_changes_between_members_as_percent_of_their_mean_size": 22.5}}}, {"quantity": "activation energy of that mover's dilute flux in the easiest direction less the perfect crystal's, in eV (with the segregation energy counted)", "methods_and_checks": ["r²SCAN forms and saddles in the DFT code, from a learned potential's search, with the other methods as single points on those structures, scaled to their own lattices. They're at 0 K, with one defect in a small periodic cell. Each migration barrier counts from the lowest state in its own cell, so a boundary that binds the mover can have a higher one than the crystal and still carry more. A migration barrier leaves out the cost of forming the defect. Antisites weren't sought beside a guest, while one of the host's own defects stands for any small group that was found with that atom less or more. Too few measurements could be compared to pass or fail our migration barriers in conducting compounds. The mean error of r²SCAN was 1.56 eV for 3 loosely measured activation energies of guests in films of TiN (205% of their size, with all of ours too high). Such measurements disagree widely, and a film may have open gaps between its grains. "], "members": [{"member": "(112)[1-10] symmetric tilt boundary", "note": "In the perfect crystal its lowest form is Al on Cu and an empty site of Al, which in r²SCAN is 0.44 eV under the lowest listed one with no antisite. For Mo in place of Cu, with one Cu vacancy, at the boundary: its route along [11-1] passes a form with an atom on another element's site, and such routes weren't sought systematically. For Mo in place of Cu, with one Cu vacancy, in the perfect crystal: its lowest form has an atom on another element's site, and might come apart. Such forms weren't sought systematically, so other cells may have one that was missed. In r²SCAN, at the relaxations' settings, it lies 0.31 eV under the lowest relaxed form with none, from which its barriers would be that much lower. For Mo in place of Cu, with one Cu vacancy, in the perfect crystal: its route in any direction passes a form with an atom on another element's site, and such routes weren't sought systematically. At the boundary a lone Cu vacancy's lowest route passes through antisites in r²SCAN. Those weren't sought systematically beside the guest, so the guest's barrier may be too high, and its values don't compare with that vacancy's.", "r²SCAN": 0.11, "PBEsol": 0.06, "RPBE": 0.01}, {"member": "Σ5 (310)[001] symmetric tilt boundary", "note": "At the boundary its lowest form is Mo on Al and an empty site of Cu, which in r²SCAN is 1.06 eV under the lowest listed one with no antisite. In the perfect crystal its lowest form is Al on Cu and an empty site of Al, which in r²SCAN is 0.44 eV under the lowest listed one with no antisite. For Mo in place of Cu, with one Cu vacancy, at the boundary: its lowest form has an atom on another element's site, and might come apart. Such forms weren't sought systematically, so other cells may have one that was missed. In r²SCAN, at the relaxations' settings, it lies 0.80 eV under the lowest relaxed form with none, from which its barriers would be that much lower. The relaxed hops of its routes don't pass that form, so its barriers assume equilibrium between the forms, and leaving it may take more. For Mo in place of Cu, with one Cu vacancy, at the boundary: its route along [001] passes a form with an atom on another element's site, and such routes weren't sought systematically. For Mo in place of Cu, with one Cu vacancy, in the perfect crystal: its lowest form has an atom on another element's site, and might come apart. Such forms weren't sought systematically, so other cells may have one that was missed. In r²SCAN, at the relaxations' settings, it lies 0.31 eV under the lowest relaxed form with none, from which its barriers would be that much lower. For Mo in place of Cu, with one Cu vacancy, in the perfect crystal: its route in any direction passes a form with an atom on another element's site, and such routes weren't sought systematically. At the boundary a lone Cu vacancy's lowest route passes through antisites in r²SCAN. Those weren't sought systematically beside the guest, so the guest's barrier may be too high, and its values don't compare with that vacancy's.", "r²SCAN": 0.02, "PBEsol": -0.1, "RPBE": -0.19}, {"member": "(211) twin boundary", "note": "At the boundary its lowest form is Al on Cu and an empty site of Cu, which in r²SCAN is 0.00 eV under the lowest listed one with no antisite. In the perfect crystal its lowest form is Al on Cu and an empty site of Al, which in r²SCAN is 0.44 eV under the lowest listed one with no antisite. For Mo in place of Cu, with one Cu vacancy, at the boundary: its lowest form has an atom on another element's site, and might come apart. Such forms weren't sought systematically, so other cells may have one that was missed. For Mo in place of Cu, with one Cu vacancy, at the boundary: its route along [01-1] passes a form with an atom on another element's site, and such routes weren't sought systematically. For Mo in place of Cu, with one Cu vacancy, in the perfect crystal: its lowest form has an atom on another element's site, and might come apart. Such forms weren't sought systematically, so other cells may have one that was missed. In r²SCAN, at the relaxations' settings, it lies 0.31 eV under the lowest relaxed form with none, from which its barriers would be that much lower. For Mo in place of Cu, with one Cu vacancy, in the perfect crystal: its route in any direction passes a form with an atom on another element's site, and such routes weren't sought systematically. At the boundary a lone Cu vacancy's lowest route passes through antisites in r²SCAN. Those weren't sought systematically beside the guest, so the guest's barrier may be too high, and its values don't compare with that vacancy's.", "r²SCAN": -0.28, "PBEsol": -0.27, "RPBE": -0.38}], "agreement": {"margin": 0.05, "all methods": {"on_each_member's_sign": {"agree": 1, "disagree": 0, "too_close_to_tell": 2}, "on_each_pair's_order": {"agree": 3, "disagree": 0}}, "PBEsol against r²SCAN": {"on_each_member's_sign": {"agree": 2, "disagree": 0, "too_close_to_tell": 1}, "on_each_pair's_order": {"agree": 3, "disagree": 0}, "mean_difference": -0.0533, "mean_absolute_difference_as_percent_of_the_mean_size": 43.9, "mean_absolute_difference_in_changes_between_members_as_percent_of_their_mean_size": 33.3}, "RPBE against r²SCAN": {"on_each_member's_sign": {"agree": 1, "disagree": 0, "too_close_to_tell": 2}, "on_each_pair's_order": {"agree": 3, "disagree": 0}, "mean_difference": -0.137, "mean_absolute_difference_as_percent_of_the_mean_size": 100.0, "mean_absolute_difference_in_changes_between_members_as_percent_of_their_mean_size": 28.2}}}]}